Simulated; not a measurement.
{"material": "Pnma ZrGe(001) on P4/nmm LaOF(101)", "family": "metals on semiconductors and insulators", "design": {"substrate": "LaOF", "film": "ZrGe", "fit": 1}, "method": "One abrupt interface between two stoichiometric slabs in vacuum, at 0 K, with the film strained to the substrate. Indices are on the axes of each space group's standard setting. Each crystal was relaxed beforehand in r²SCAN+rVV10 in VASP. The learned potential PET-MAD ranked its faces and endings, and with D3 chose the arrangement, and but for magnetic metals and some other magnets set the film's thinning and inner displacements and each slab's far face, which DFT holds as they are. r²SCAN+rVV10 in our DFT code (PAW, 480 eV, dipole correction) relaxed up to 6 Å on each side of the interface, and the same atoms of each slab alone, for up to three pairs of endings. The values are those of the pair with the highest work of separation less the cost of its two cuts, which is the potential's less what the bare slabs gain in DFT. Band edges are those of the unstrained bulk crystals in HSE06, plus any spin–orbit shift from r²SCAN in VASP, lined up by the atoms' potentials in each slab's middle, and followed to the interface along any field there.", "check_against_measurements": {"summary": "The barriers were compared with published measurements on 249 pairs, whatever face was measured and with a pair's two barriers related by its measured gap, and were 0.45 eV off for electrons and 0.53 for holes (root mean square), with the largest misses on wide gaps. Their differences between two substrates under one metal beat predicting none, though for electrons only narrowly without the gaps of over 5 eV, but those between two metals on one substrate didn't: they were 0.44 eV off against 0.38, though 70% of those measured at 0.2 eV or more had the right sign. The works were compared with those of 62 pairs, mostly from liquid drops on ceramics or glass and then raised by 28% (the median by which the solid metals' calculated surface energies exceed their liquids' measured surface tensions), and were 0.76 J/m² too high on average, most of all on nitrides, SiC and diamond, and their differences were worse than predicting none (1.04 against 0.54 J/m²). The dipole is unchecked. Where two metals' barriers were calculated to differ by 0.65 eV or more, the measured difference was typically a third of that, so a ranking of metals is the calculation's, and may not hold in real contacts. The 25 electron barriers that were calculated at 0.6 eV or less, with 1.5 eV or more for holes, were 0.5 eV too low on average. About a fifth of the library was added after this comparison: most of its magnets, ordered alloys and semimetals, every crystal of over 24 atoms, and those with Pr, Nd or a noble gas. Eleven electron barriers with those metals, seven of them Cr's, were then 0.77 eV off, or 0.43 without Cr on BN, which was 2.2 eV too low. Three more were stopped unfinished.", "properties": {"electron barrier": {"bar": "missed, with an error in a change of substrate of 0.63 eV, against a bar of 0.40 and 1.31 for predicting no change", "least_change_taken_as_resolved": "0.65 eV"}, "hole barrier": {"bar": "missed, with an error in a change of substrate of 0.80 eV, against a bar of 0.40 and 1.71 for predicting no change", "least_change_taken_as_resolved": "0.8 eV"}}, "failed": {"a barrier's change between two metals on one substrate": "an error of 0.44 eV, against a bar of 0.40 and 0.38 for predicting no change", "work of separation": "an error in a change of 1.04 J/m², against a bar of 0.45 and 0.54 for predicting no change"}}, "known_limit": "Against measurements of liquid metals on crystals with a gap, this method's works of separation did worse than predicting no change. They are those of ideal, clean faces, and can be many times the measured ones, above all on diamond, SiC and nitrides.", "warnings": ["Nothing tests how far the two crystals would react in time, or whether this interface could be grown. Other faces, endings or oxygen contents can give very different values."], "substrate": {"formula": "LaOF", "space_group": "P4/nmm", "lattice_lengths_A": [4.059, 4.059, 5.797], "face": "(101)", "cells_in_the_ending": 1, "outer_planes_before_relaxing": "OF, La₂ at 0.8 Å, OF at 1.7 Å", "on_the_relaxed_bare_face": "each element's outermost atom lies at a depth of 0.0 Å for O, 0.0 Å for F and 0.7 Å for La", "hse06_gap_eV": 6.39, "r2scan_rvv10_gap_without_spin_orbit_coupling_eV": 5.02, "spin_orbit_coupling_included": true, "bare_ionisation_energy_eV": 6.68, "bare_electron_affinity_eV": 0.29}, "film": {"formula": "ZrGe", "space_group": "Pnma", "lattice_lengths_A": [7.081, 3.903, 5.399], "face": "(001)", "cells_in_the_ending": 1, "outer_planes_before_relaxing": "ZrGe, ZrGe at 1.2 Å, ZrGe at 2.8 Å", "on_the_relaxed_bare_face": "each element's outermost atom lies at a depth of 0.0 Å for Ge and 0.1 Å for Zr", "note": "The lattice lengths are the unstrained crystal's, and the bare levels the strained film's.", "bare_work_function_eV": 3.94}, "fit": "1 cell of ZrGe(001) on 1 of LaOF(101), with [010] along [010], in 28.7 Å² and 56 atoms; the film is strained by +4.0% and −0.1% in the plane and −1.0% along its normal", "values": {"electron_barrier_eV": 2.64, "hole_barrier_eV": 3.75, "work_of_separation_J_per_m2": 1.65, "shortest_distance_across_A": 2.04, "interface_dipole_eV": 1.01}, "standard_errors": {}, "definitions": {"electron_barrier_eV": "The substrate's conduction edge less the Fermi level.", "hole_barrier_eV": "The Fermi level less the substrate's valence edge.", "work_of_separation_J_per_m2": "The energy to part the interface into two relaxed slabs, with the film still strained.", "shortest_distance_across_A": "The shortest distance between an atom of the substrate and one of the film.", "interface_dipole_eV": "How far joining raises the film's levels against the substrate's, from where a common vacuum level puts them."}, "search": ["the learned potential PET-MAD, with D3's dispersion, relaxed 32 placings, and has a work of separation of 1.68 J/m² for this one", "LaOF ends, before relaxing and in one cell of its face, in OF, La₂ at 0.8 Å, OF at 1.7 Å", "ZrGe ends, before relaxing and in one cell of its face, in ZrGe, ZrGe at 1.2 Å, ZrGe at 2.8 Å"], "other_endings": [], "bonding": "shortest distance across 2.04 Å (Zr–O, the film's atom first); contacts within 1.17 times their covalent radii and 0.7 Å of both atoms' shortest: Zr–O 3.5 per nm² at 2.04 Å, Ge–La 10.4 per nm² at 3.61–3.70 Å", "structure": {"cell_A": [[4.059, 0.0, 0.0], [0.0, 7.077, 0.0], [0.0, 0.0, 46.08]], "symbols": "O F La La O F O F La La O F O F La La O F O F La La O F O F La La O F O F La La O F Zr Ge Ge Zr Zr Ge Ge Zr Zr Ge Ge Zr Zr Ge Ge Zr Zr Ge Ge Zr", "substrate_atoms": 36, "positions_from_the_learned_potential_A": [[2.03, 1.32, 6.98], [0.0, 4.91, 7.0], [0.0, 0.35, 7.67], [2.03, 3.52, 7.87], [0.0, 2.5, 8.62], [2.03, 6.05, 8.66], [2.03, 3.67, 10.24], [0.0, 0.15, 10.23], [4.06, 2.65, 10.98], [2.03, 5.86, 11.2], [0.0, 4.84, 11.92], [2.03, 1.3, 11.92], [2.03, 6.01, 13.59], [0.0, 2.47, 13.59], [0.0, 4.98, 14.31], [2.03, 1.12, 14.53], [0.0, 0.09, 15.25], [2.03, 3.63, 15.25], [2.03, 1.26, 16.91], [0.0, 4.8, 16.91], [0.0, 0.23, 17.63], [2.03, 3.45, 17.85], [0.0, 2.42, 18.57], [2.03, 5.96, 18.57], [2.03, 3.58, 20.24], [0.0, 0.05, 20.24], [4.06, 2.55, 20.93], [2.03, 5.76, 21.17], [4.06, 4.75, 21.96], [2.03, 1.21, 21.9], [2.03, 6.02, 23.57], [0.0, 2.24, 23.48], [4.05, 4.87, 24.3], [2.03, 1.07, 24.44], [4.06, 0.12, 25.34], [2.03, 3.47, 24.63], [4.05, 3.44, 39.02], [2.03, 1.61, 39.1], [2.03, 5.27, 38.56], [4.06, 0.03, 37.99], [2.02, 2.62, 36.49], [4.05, 4.55, 36.45], [4.05, 0.97, 35.41], [2.02, 6.12, 35.31], [4.05, 3.55, 33.86], [2.02, 1.63, 33.76], [2.02, 5.17, 32.73], [4.05, 0.02, 32.63], [2.02, 2.57, 31.14], [4.05, 4.52, 31.11], [4.05, 0.99, 30.05], [2.02, 6.14, 29.99], [4.05, 3.62, 28.56], [2.03, 1.72, 28.13], [2.03, 5.08, 27.38], [4.06, 6.98, 27.36]], "relaxed_positions_A": [[2.03, 1.32, 6.98], [0.0, 4.91, 7.0], [0.0, 0.35, 7.67], [2.03, 3.52, 7.87], [0.0, 2.5, 8.62], [2.03, 6.05, 8.66], [2.03, 3.67, 10.24], [0.0, 0.15, 10.23], [4.06, 2.65, 10.98], [2.03, 5.86, 11.2], [0.0, 4.84, 11.92], [2.03, 1.3, 11.92], [2.03, 6.01, 13.59], [0.0, 2.47, 13.59], [0.0, 4.98, 14.31], [2.03, 1.12, 14.53], [0.0, 0.09, 15.25], [2.03, 3.63, 15.25], [2.03, 1.26, 16.91], [0.0, 4.8, 16.91], [0.0, 0.23, 17.63], [2.03, 3.45, 17.85], [0.0, 2.42, 18.57], [2.03, 5.96, 18.57], [2.03, 3.58, 20.24], [0.0, 0.05, 20.24], [4.06, 2.55, 20.95], [2.03, 5.78, 21.19], [4.06, 4.74, 21.95], [2.03, 1.21, 21.88], [2.03, 6.02, 23.56], [-0.0, 2.22, 23.48], [4.06, 4.87, 24.31], [2.03, 1.06, 24.46], [4.06, 0.09, 25.33], [2.03, 3.47, 24.61], [4.06, 3.43, 39.04], [2.03, 1.61, 39.12], [2.03, 5.26, 38.58], [4.06, 0.03, 38.01], [2.03, 2.61, 36.51], [4.05, 4.54, 36.47], [4.06, 0.96, 35.43], [2.03, 6.11, 35.33], [4.05, 3.55, 33.88], [2.02, 1.62, 33.78], [2.02, 5.16, 32.76], [4.05, 0.01, 32.65], [2.02, 2.54, 31.13], [4.05, 4.49, 31.09], [4.05, 0.96, 30.06], [2.02, 6.12, 30.01], [4.06, 3.57, 28.55], [2.03, 1.72, 28.01], [2.03, 5.08, 27.4], [4.06, 6.96, 27.35]], "largest_force_eV_per_A": 0.047}, "run_times": ["structure search with the learned potential PET-MAD and D3 (56 atoms): 152 s on 16 vCPUs (AMD EPYC).", "r²SCAN+rVV10 potentials and edges of a bulk crystal in our DFT code (6 atoms): 4 s on 16 vCPUs (AMD EPYC).", "HSE06 band edges of a bulk crystal in our DFT code (6 atoms): 8 s on 16 vCPUs (AMD EPYC).", "r²SCAN+rVV10 relaxation of a slab in our DFT code, 3 runs (20 to 56 atoms): 39 to 97 s each on 16 vCPUs (Intel Xeon).", "r²SCAN+rVV10 single point of a slab in our DFT code, 3 runs (20 to 56 atoms): 46 to 136 s each on 16 vCPUs (AMD EPYC, Intel Xeon)."]}